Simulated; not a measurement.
{"formula": "Cu2F5", "space_group": "P-1", "property": "magnetic ground state among collinear orders", "method": {"name": "r²SCAN", "program": "dft", "known_error": "On insulators without a U in our tests, it told rightly whether a magnet has a net moment or is an antiferromagnet in 124 of 135, missed measured ordered moments by 0.4 μB on average, and gave an order to 9 of 22 that really have none. Its competing phases and elements may have used any of our builds. Put on one zero, their energies agreed within 0.13 meV per atom in nine of ten, but about one magnetic run in fifty ended in another state."}, "notes": ["The moments are spins alone, and a site's is that within a sphere whose radius is about 0.4 of its atom's shortest bond.", "A label such as Cu1 counts that element's sites, in the structure's order."], "caution": "Some of these results are doubtful; see the notes after them.", "structure": {"cell": {"a": 5.121, "b": 6.969, "c": 9.846, "alpha": 88.65, "beta": 89.16, "gamma": 69.22}, "sites": [["Cu", "1a", 0, 0, 0], ["Cu", "1b", 0, 0, 0.5], ["Cu", "1e", 0.5, 0.5, 0], ["Cu", "1h", 0.5, 0.5, 0.5], ["Cu", "2i", 0.1146, 0.3217, 0.2578], ["Cu", "2i", 0.3682, 0.1756, 0.7482], ["F", "2i", 0.0659, 0.1184, 0.6487], ["F", "2i", -0.0254, 0.1643, 0.1487], ["F", "2i", 0.0976, 0.743, 0.5927], ["F", "2i", 0.2041, 0.4521, 0.7965], ["F", "2i", 0.2669, 0.0904, 0.9149], ["F", "2i", 0.2505, 0.477, 0.3697], ["F", "2i", 0.2994, 0.7621, 0.0795], ["F", "2i", 0.3138, 0.3759, 0.1088], ["F", "2i", 0.4962, 0.2596, 0.5857], ["F", "2i", 0.4137, 0.0886, 0.3058]], "relaxed_in": "r²SCAN", "starting_structure": "a guess, made by putting other elements into another crystal's structure, and relaxing or resizing it with learned potentials"}, "values": {"magnetic_order": "antiferromagnetic", "kind_of_order_is_decided_in_this_method": true, "net_moment_μB_per_formula_unit": 0.0, "site_moments_μB": {"Cu1": [1.11, -1.11], "Cu2": [0.46, -0.46], "Cu3": [0.61, -0.61], "Cu4": [0.73, -0.73], "Cu5": [1.1, -1.1], "Cu6": [0.85, -0.85], "F3": [0.06, -0.06], "F5": [0.03, -0.03], "F6": [0.05, -0.05], "F7": [0.07, -0.07], "F8": [0.06, -0.06], "F10": [0.05, -0.05]}, "list_of_orders": [{"order": "the ground state's order (spins opposed in all of the Cu2–Cu5 pairs at 3.42 Å, all of the Cu5–Cu6 pairs at 3.50 Å, all of the Cu1–Cu6 pairs at 3.50 Å and all of the Cu4–Cu6 pairs at 3.52 Å)", "energy_meV_per_magnetic_atom": -52}, {"order": "spins opposed in none of the Cu2–Cu5 pairs at 3.42 Å, all of the Cu5–Cu6 pairs at 3.50 Å, none of the Cu1–Cu6 pairs at 3.50 Å and none of the Cu4–Cu6 pairs at 3.52 Å", "energy_meV_per_magnetic_atom": -22}, {"order": "spins opposed in all of the Cu2–Cu5 pairs at 3.42 Å, none of the Cu5–Cu6 pairs at 3.50 Å, all of the Cu1–Cu6 pairs at 3.50 Å and all of the Cu4–Cu6 pairs at 3.52 Å", "energy_meV_per_magnetic_atom": -21}, {"order": "spins opposed in all of the Cu2–Cu5 pairs at 3.42 Å, none of the Cu5–Cu6 pairs at 3.50 Å, none of the Cu1–Cu6 pairs at 3.50 Å and all of the Cu4–Cu6 pairs at 3.52 Å", "energy_meV_per_magnetic_atom": 0}]}, "ground_state": {"method": "r²SCAN", "program": "dft", "energy_above_hull_meV_per_atom": 17}, "notes_on_the_results": {"notes": ["By their coarse meshes of k-points, the list's energies can be several meV off.", "The crystal's relaxation moved far from the starting structure.", "Started from a learned potential's guess instead, DFT relaxes the crystal into another form, with space group P-1 and 12.11 Å³ per atom, which is 14 meV per atom lower, and which the energy above the hull doesn't count. That form is antiferromagnetic, with moments of up to 1.09 μB within atomic spheres.", "Spins are opposed in all of the Cu5–Cu6 pairs at 3.50 Å and in all of the Cu4–Cu6 pairs at 3.51 Å. The pairs that F bridges at over 140° are Cu–F–Cu at 3.54 to 3.65 Å (143 to 161°), all opposed.", "This is the lowest state found from 78 collinear starts. The list's distances and energies, per magnetic atom, are from rougher runs with fewer k-points, on the structure relaxed from parallel spins. With the two compared states relaxed and with the full k-points, this state lies 61 meV per magnetic atom below the state that parallel spins led to. Some spins of a parallel start turned over by themselves, so there is no relaxed parallel state to compare with. The list leaves out further states, from −16.4 up. The atoms that count as magnetic here are 7/8 of the Cu.", "Without a U, the gap in r²SCAN of a compound with moments on an open d shell can be several times too narrow."]}}